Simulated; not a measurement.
{"series": "Ordered monolayers: R–NH₂ → RNH₂*; bare RuO₂(110); 5.10 molecules per nm²", "what_changes": "the tail", "about": "These values are gathered from the members' own records, and the series may have further members that aren't given here. A pair of members is compared in the methods that have both. The methods disagree on it if two put it in opposite orders, each by more than any stated margin, and it's otherwise too close to tell if one is within that margin. Signs are counted likewise. A percentage is null where the mean size is within the margin. Agreement between methods doesn't show that they're right.", "quantities": [{"quantity": "the energy of the equation, per molecule, in eV", "methods_and_checks": ["Plane-wave PAW DFT in VASP 6.6.1, at 0 K with no vibrations. rev-vdW-DF2 relaxed the structures, and r²SCAN+rVV10, optB88-vdW and BEEF-vdW are single points on those. These calculations missed our marks against measured monolayers, as their changes of work function are off by 69 to 87%, mostly too negative, and their energies are unchecked. A second, harder search of 55 random layers found a packing over 0.1 eV lower for 3 of them, by up to 0.3 eV (16%). It moved their changes of work function, which depend strongly on the packing, by about 0.14 eV (12%) on average, and by up to 1.6 eV."], "members": [{"member": "R = butyl", "note": "A run with spin in rev-vdW-DF2, on the relaxations' k-points, kept 1.2 μB a cell, which the values leave out.", "rev-vdW-DF2": -1.68, "r²SCAN+rVV10": -1.81, "optB88-vdW": -1.86, "BEEF-vdW": -1.15}, {"member": "R = phenyl", "note": "A run with spin in rev-vdW-DF2, on the relaxations' k-points, kept 1.2 μB a cell, which the values leave out.", "rev-vdW-DF2": -1.46, "r²SCAN+rVV10": -1.59, "optB88-vdW": -1.65, "BEEF-vdW": -0.81}, {"member": "R = octyl", "note": "A run with spin in rev-vdW-DF2, on the relaxations' k-points, kept 1.2 μB a cell, which the values leave out.", "rev-vdW-DF2": -1.96, "r²SCAN+rVV10": -2.1, "optB88-vdW": -2.28, "BEEF-vdW": -1.35}, {"member": "R = dodecyl", "note": "Not every molecule has a bond to the face, going by distances. A run with spin in rev-vdW-DF2, on the relaxations' k-points, kept 1.2 μB a cell, which the values leave out.", "rev-vdW-DF2": -2.28, "r²SCAN+rVV10": -2.32, "optB88-vdW": -2.75, "BEEF-vdW": -1.83}, {"member": "R = octadecyl", "note": "A run with spin in rev-vdW-DF2, on the relaxations' k-points, kept 1.1 μB a cell, which the values leave out.", "rev-vdW-DF2": -2.76, "r²SCAN+rVV10": -2.84, "optB88-vdW": -3.42, "BEEF-vdW": -2.0}], "agreement": {"margin": 0.1, "all methods": {"on_each_member's_sign": {"agree": 5, "disagree": 0}, "on_each_pair's_order": {"agree": 10, "disagree": 0}}, "r²SCAN+rVV10 against rev-vdW-DF2": {"on_each_member's_sign": {"agree": 5, "disagree": 0}, "on_each_pair's_order": {"agree": 10, "disagree": 0}, "mean_difference": -0.104, "mean_absolute_difference_as_percent_of_the_mean_size": 5.1, "mean_absolute_difference_in_changes_between_members_as_percent_of_their_mean_size": 7.8}, "optB88-vdW against rev-vdW-DF2": {"on_each_member's_sign": {"agree": 5, "disagree": 0}, "on_each_pair's_order": {"agree": 10, "disagree": 0}, "mean_difference": -0.364, "mean_absolute_difference_as_percent_of_the_mean_size": 17.9, "mean_absolute_difference_in_changes_between_members_as_percent_of_their_mean_size": 38.8}, "BEEF-vdW against rev-vdW-DF2": {"on_each_member's_sign": {"agree": 5, "disagree": 0}, "on_each_pair's_order": {"agree": 10, "disagree": 0}, "mean_difference": 0.6, "mean_absolute_difference_as_percent_of_the_mean_size": 29.6, "mean_absolute_difference_in_changes_between_members_as_percent_of_their_mean_size": 23.1}}}, {"quantity": "the change of work function, in eV", "methods_and_checks": ["Plane-wave PAW DFT in VASP 6.6.1, at 0 K with no vibrations. rev-vdW-DF2 relaxed the structures, and r²SCAN+rVV10, optB88-vdW and BEEF-vdW are single points on those. These calculations missed our marks against measured monolayers, as their changes of work function are off by 69 to 87%, mostly too negative, and their energies are unchecked. A second, harder search of 55 random layers found a packing over 0.1 eV lower for 3 of them, by up to 0.3 eV (16%). It moved their changes of work function, which depend strongly on the packing, by about 0.14 eV (12%) on average, and by up to 1.6 eV."], "members": [{"member": "R = butyl", "note": "A run with spin in rev-vdW-DF2, on the relaxations' k-points, kept 1.2 μB a cell, which the values leave out.", "rev-vdW-DF2": -2.83, "r²SCAN+rVV10": -2.77, "optB88-vdW": -2.83, "BEEF-vdW": -2.77}, {"member": "R = phenyl", "note": "A run with spin in rev-vdW-DF2, on the relaxations' k-points, kept 1.2 μB a cell, which the values leave out.", "rev-vdW-DF2": -2.19, "r²SCAN+rVV10": -2.11, "optB88-vdW": -2.18, "BEEF-vdW": -2.13}, {"member": "R = octyl", "note": "A run with spin in rev-vdW-DF2, on the relaxations' k-points, kept 1.2 μB a cell, which the values leave out.", "rev-vdW-DF2": -2.83, "r²SCAN+rVV10": -2.76, "optB88-vdW": -2.81, "BEEF-vdW": -2.76}, {"member": "R = dodecyl", "note": "Not every molecule has a bond to the face, going by distances. A run with spin in rev-vdW-DF2, on the relaxations' k-points, kept 1.2 μB a cell, which the values leave out.", "rev-vdW-DF2": -1.49, "r²SCAN+rVV10": -1.42, "optB88-vdW": -1.47, "BEEF-vdW": -1.43}, {"member": "R = octadecyl", "note": "A run with spin in rev-vdW-DF2, on the relaxations' k-points, kept 1.1 μB a cell, which the values leave out.", "rev-vdW-DF2": -2.31, "r²SCAN+rVV10": -2.23, "optB88-vdW": -2.3, "BEEF-vdW": -2.24}], "agreement": {"margin": 0.3, "all methods": {"on_each_member's_sign": {"agree": 5, "disagree": 0}, "on_each_pair's_order": {"agree": 8, "disagree": 0, "too_close_to_tell": 2}}, "r²SCAN+rVV10 against rev-vdW-DF2": {"on_each_member's_sign": {"agree": 5, "disagree": 0}, "on_each_pair's_order": {"agree": 8, "disagree": 0, "too_close_to_tell": 2}, "mean_difference": 0.072, "mean_absolute_difference_as_percent_of_the_mean_size": 3.1, "mean_absolute_difference_in_changes_between_members_as_percent_of_their_mean_size": 1.5}, "optB88-vdW against rev-vdW-DF2": {"on_each_member's_sign": {"agree": 5, "disagree": 0}, "on_each_pair's_order": {"agree": 8, "disagree": 0, "too_close_to_tell": 2}, "mean_difference": 0.012, "mean_absolute_difference_as_percent_of_the_mean_size": 0.5, "mean_absolute_difference_in_changes_between_members_as_percent_of_their_mean_size": 1.5}, "BEEF-vdW against rev-vdW-DF2": {"on_each_member's_sign": {"agree": 5, "disagree": 0}, "on_each_pair's_order": {"agree": 8, "disagree": 0, "too_close_to_tell": 2}, "mean_difference": 0.064, "mean_absolute_difference_as_percent_of_the_mean_size": 2.7, "mean_absolute_difference_in_changes_between_members_as_percent_of_their_mean_size": 0.9}}}]}